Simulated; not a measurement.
{"formula": "Sm2(CN2)NCl", "space_group": "Cmmm", "property": "effective masses", "method": {"name": "r²SCAN without spin–orbit coupling or phonons, as the bare bands' conductivity masses, averaged over each edge's carriers at 300 K", "program": "Our DFT code and BoltzTraP2 26.3.1", "known_error": "We have no test with 4f electrons in the core, and in our tests against HSE06 with spin–orbit coupling, r²SCAN's mean masses were 8% off for the electrons of 12 semiconductors and 13% off for the holes of nine, which were mostly too light."}, "notes": ["A carrier's mass is the harmonic mean over directions.", "The distance to the next band is the least at one k-point, among the states within 0.1 eV of the edge.", "Real 4f levels, which are left out, can lie within the gap, and then take the place of a band edge.", "Coordinates of k are in the reciprocal axes of the conventional cell.", "The remaining notes are on the crystal's structure and ground state.", "Sm is calculated as trivalent, with its 4f electrons held in the core, so their moment and levels are left out. Its PAW file is pslibrary's, regenerated with an added f projector that was set by agreement with VASP.", "Sm's empty 4f level may really lie below the conduction band, and narrow the gap.", "The gap in r²SCAN is usually too narrow, unless a real 4f level lies inside it."], "structure": {"cell": {"a": 9.321, "b": 13.141, "c": 3.793}, "sites": [["Sm", "4g", 0.2124, 0, 0], ["Sm", "4j", 0, 0.3648, 0.5], ["C", "4e", 0.25, 0.25, 0], ["N", "4h", 0.3437, 0, 0.5], ["N", "8p", 0.1703, 0.324, 0], ["Cl", "4j", 0, 0.1229, 0.5]], "relaxed_in": "r²SCAN", "starting_structure": "a guess, made by putting other elements into another crystal's structure, and relaxing or resizing it with learned potentials"}, "values": {"electron_mass_mₑ": 0.78, "electron_masses_by_direction_mₑ": {"along b": 0.69, "along c": 0.82, "along a": 0.85}, "electron_density_of_states_mass_mₑ": 0.76, "effective_density_of_conduction_states_at_300_K_per_cm3": 1.7e+19, "conduction_bottom_at": "zone-boundary point k = (0, 1, 0)", "distance_to_the_next_conduction_band_eV": 0.8, "hole_mass_mₑ": 1.3, "hole_masses_by_direction_mₑ": {"along c": 0.59, "along b": 2.7, "along a": 4.0}, "hole_density_of_states_mass_mₑ": 1.6, "effective_density_of_valence_states_at_300_K_per_cm3": 5.3e+19, "valence_top_at": "zone-boundary point k = (0, 0, 0.5)", "distance_to_the_next_valence_band_eV": 0.42}, "ground_state": {"method": "r²SCAN", "program": "our DFT code", "energy_above_hull_meV_per_atom": 0, "magnetic_order_without_4f_moments": "none"}, "run_times": {"this_property": ["Our DFT code, r²SCAN single point with band energies (14 atoms, 40 k-points, bands at 54 k-points): 18 s on 4 vCPUs (Intel Xeon).", "Our DFT code, r²SCAN single point with band energies, 4 runs (14 atoms, 40 k-points): from 12 s (bands at 247 k-points) to 22 s (bands at 252 k-points) on 16 vCPUs (Intel Xeon), summing to 66 s.", "BoltzTraP2, band interpolation and Boltzmann transport (14 atoms, 2 bands, 513 irreducible k-points): 4 s on 4 vCPUs (AMD EPYC).", "Together these used 19 vCPU-minutes."]}}